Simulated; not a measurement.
{"formula": "GeNb2O6", "space_group": "R3", "property": "band gap", "method": {"name": "HSE06, without phonons or spin–orbit coupling, but for the values that name the coupling", "program": "dft", "known_error": "In our tests on 25 oxides of early transition metals to which it gave 2 to 4 eV, HSE06 missed the measured gap, mostly an edge of absorption, by 0.4 eV on average, and was usually too wide."}, "notes": ["HSE06's band edges were sought on its k-mesh, at points where the ground state's bands lie at or near their edges, and where its own levels pointed to a narrower gap. So a place that symmetry doesn't fix is usually taken from those bands, and is only rough.", "Coordinates of k are in the reciprocal axes of the conventional cell."], "caution": "The crystal's structure or ground state is in some doubt; see the notes after the results.", "structure": {"cell": {"a": 10.488, "c": 11.602}, "sites": [["Ge", "3a", 0, 0, 0], ["Ge", "3a", 0, 0, 0.2357], ["Ge", "3a", 0, 0, 0.5684], ["Nb", "9b", 0.0031, 0.657, 0.8131], ["Nb", "9b", 0.017, 0.3392, 0.1092], ["O", "9b", 0.0214, 0.5107, 0.428], ["O", "9b", 0.0514, 0.6772, 0.9641], ["O", "9b", 0.0508, 0.3797, 0.9576], ["O", "9b", 0.0836, 0.1675, 0.113], ["O", "9b", 0.1814, 0.3651, 0.4883], ["O", "9b", 0.194, 0.0979, 0.4863]], "relaxed_in": "r²SCAN", "starting_structure": "a guess, made by putting other elements into another crystal's structure, and relaxing or resizing it with learned potentials"}, "values": {"band_gap_eV": 3.04, "gap_type": "indirect", "valence_top_at": "Γ", "conduction_bottom_at": "near k = (0.33, 0.33, 0)", "least_direct_gap_eV": 3.1, "least_direct_gap_at": "near k = (0.35, 0.27, 0.47)", "band_gap_with_spin_orbit_eV": 3.02}, "ground_state": {"method": "r²SCAN", "program": "dft", "energy_above_hull_meV_per_atom": 72, "band_gap_eV": 2.28, "magnetic_order": "none"}, "notes_on_the_results": {"notes": ["The gap with spin–orbit coupling is HSE06's, less the 0.02 eV that the coupling takes from the gap in r²SCAN on this structure.", "The remaining notes are on the crystal's structure and ground state.", "Another structure of this formula, one built by analogy with a form of SnNb₂O₆, in space group Cc, lies 55 meV per atom below the crystal."]}, "run_times": {"this_property": ["HSE06 single point with band energies (27 atoms, 32 k-points, bands at 2 k-points): 79 s on 16 vCPUs (AMD EPYC).", "r²SCAN+SOC single point with band energies (27 atoms, 32 k-points, with a search for the band edges over many further k-points): 78 s on 16 vCPUs (AMD EPYC).", "Together these used 42 vCPU-minutes.", "Of these, the runs added for a study of the band edges with spin–orbit coupling (methods run: r²SCAN+SOC) used 21 vCPU-minutes.", "A calculation may also rest on runs that weren't added for it."]}}